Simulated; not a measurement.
{"reaction": "WO2Cl2 + HCOOH → WO2(HCOO)Cl + HCl", "what": "Protolysis in the gas: the HCOO of HCOOH takes the place of Cl on W, and that leaves with its H.", "abbreviations": {"HCOO": "formate"}, "about": "One reaction of two uncharged molecules in the gas. The first is a precursor for atomic layer or chemical vapour deposition, a fragment of one or the product of its earlier exchanges, and the other a co-reactant, etchant, by-product or radical that it may meet. Such reactions run where doses overlap, and are only analogues of those on a surface. The reaction was listed by rule, so the same pair may react faster in another way, and its molecules may never have been made. Each is taken as a monomer, though some, such as BH3 and many of Al's, dimerise. Formulas show which atoms are joined, and no multiple bonds.", "method": {"program": "PySCF 2.15.1, in Gaussian basis sets with density fitting. Elements beyond Kr have scalar-relativistic core potentials, and lighter ones no relativity.", "search": "The learned potential OrbMol-v2 searched each molecule's shapes, conformers and spins. It sought the path from random guesses with the bonds half made, and by drawing the free molecules together, and followed each saddle down on both sides. Isomers of one complex are taken to interconvert freely.", "structures": "The lowest few forms of each molecule and the lowest path's saddles were relaxed in ωB97X-D3(BJ), in def2-TZVP with def2-SVP on C and H. So were that path's intermediates, and the reactants' complex and the deepest one where the potential binds them by over 34 kJ/mol, in one whole spin. That functional also gave the harmonic vibrations (by finite differences), the dipoles, the Mayer bond orders and the Hirshfeld charges, whose free atoms are spherical, spin-restricted Hartree–Fock ones.", "energies": "Single points on those structures in def2-TZVPD, with no counterpoise correction. ωB97M-V is the main method, and each molecule has the spin that is lowest in it. Open shells are unrestricted, and so is a singlet saddle, pair's complex or molecule with a partly filled d shell, where ωB97X-D3(BJ) finds that lower. Those states were tested for stability only in that functional, from which the others start. The d⁰ molecules of Cr, Ru and Os were tested too, unless a doubt says otherwise, but are taken as open shells only where all four functionals prefer that by 8 kJ/mol or more, since exact exchange favours it. Other singlet molecules are restricted and untested. r²SCAN has no exact exchange, and usually puts barriers too low. Spin–orbit coupling is left out, but for the levels of free O, OH and halogen atoms, which are from separate first-order PBE0 runs in our DFT code.", "CCSD(T)": "On restricted Hartree–Fock orbitals with a frozen core, in def2-TZVPP, plus MP2's change on going to def2-QZVPP. It isn't extrapolated to a complete basis. Transition metals' outer s and p shells, and the d shells of Ga to Br and In to I, are correlated in these valence bases with no counterpoise correction, which overbinds their saddles and complexes (by up to 26 kJ/mol, or 39%, in a few tests in MP2).", "thermal_terms": "Ideal gases at 1 bar, of rigid rotors with unscaled harmonic vibrations, each in one conformer. The entropy of modes under about 100 cm⁻¹ is damped by Grimme's formula. All the methods share these terms.", "rates": "Transition-state theory from the free reactants over each saddle, with Eckart's tunnelling. That is in series with their meeting, as hard spheres 5 Å across, and with the products' parting, by detailed balance with such a meeting (or for a single product, with its falling apart at kT/h). They're forward rates, in the limit of high pressure, with any complex in a steady state. An error of 10 kJ/mol changes one eightfold at 300 °C. The shared entropies' error can be tenfold too, and isn't in the spread."}, "known_errors": ["Against measurements on small molecules, ωB97M-V missed three of our five marks. Its reaction enthalpies are off by 7 kJ/mol on average (8%) in 27 cases with no transition metal, which passed, and by 20 (24%) in 14 with one, which missed. Its 16 rates of abstraction are off threefold on average, which passed. Its 12 other rates are off twentyfold, and their changes between like cases by 106%, which missed. The worst are its only two of transition metals: Ti(NMe2)4 with NH3 is ten million times too slow, for no known reason, and Fe(CO)4 with H2, which changes spin, 20,000 times too fast. Its 20 activation energies are off by 7 kJ/mol (42%), which missed. In that order CCSD(T), which lacks that Ti case, is off by 6%, 16%, elevenfold, eightfold and 21%. Four more cases have no calculated rate. Nearly all the rates are of silanes and germanes, and none is of Mo, W, Ru, Rh or Ir, nor of an exchange between centres, a silylation, an addition to an oxo or a transfer of O.", "In 47 random cases with a rate, most of them small, a separate search from other random starts gave one over ten times higher in 1 (2%), by 300,000 times, and over ten times lower in 2.", "DFT refines only the potential's lowest saddle for a stage, unless that fails. "], "molecules": {"WO2Cl2": {"spin": "singlet", "reacting_bonds": ["W–Cl 2.25 Å, order 1.09"], "charges_e": ["W +0.78"], "dipole_D": 1.84, "symmetry_number": 2}, "HCOOH": {"spin": "singlet", "reacting_bonds": ["H–O 0.97 Å, order 0.95"], "dipole_D": 1.52, "symmetry_number": 1}, "WO2(HCOO)Cl": {"spin": "singlet", "reacting_bonds": ["W–O 2.13 Å, order 0.55; summed over that group's 2 donor atoms, 1.04"], "charges_e": ["W +0.81"], "dipole_D": 4.29, "symmetry_number": 1}, "HCl": {"spin": "singlet", "reacting_bonds": ["H–Cl 1.28 Å, order 0.99"], "dipole_D": 1.26, "symmetry_number": 1}}, "reaction_enthalpy_at_298_K_kJ_mol": {"ωB97M-V": 12.2, "PW6B95-D3(BJ)": 18.5, "PBE0-D3(BJ)": 22.4, "r²SCAN-D4": 16.4, "CCSD(T)": 7.5, "range": "14.9 kJ/mol, 97% of their mean size", "signs": "agree"}, "of_which_zero_point_kJ_mol": -10.7, "reaction_entropy_at_298_K_J_mol_K": -26.5, "ωB97M-V_reaction_free_energy_at_1_bar_kJ_mol": {"100 °C": 22.2, "200 °C": 25.0, "300 °C": 27.6, "400 °C": 30.1}, "paths": [{"whole_spin": "singlet", "tries": 192, "path": "The lowest found. A lower one may exist.", "stages": [{"saddle_between": "the reactants' complex and the products' complex, by descents in DFT", "imaginary_mode_cm-1": "49i", "enthalpy_over_the_free_reactants_at_298_K_kJ_mol": {"ωB97M-V": 25.6, "PW6B95-D3(BJ)": 29.9, "PBE0-D3(BJ)": 31.0, "r²SCAN-D4": 25.7, "CCSD(T)": 25.3, "range": "5.7 kJ/mol, 21% of their mean size", "signs": "agree"}, "of_which_zero_point_kJ_mol": -6.7, "entropy_at_298_K_J_mol_K": -160.4, "parting": ["W–Cl 2.98 Å, order 0.24", "H–O 1.98 Å, order 0.04"], "forming": ["W–O 1.95 Å, order 0.77; summed over that group's 2 donor atoms, 0.82", "H–Cl 1.30 Å, order 0.92"], "charge_on_the_first_reactants_atoms_e": 0.06, "structure_Å": "W 0.00 0.00 0.00; Cl -1.35 1.96 -1.80; Cl 1.63 0.43 -1.51; O 0.71 -1.22 0.93; O -0.21 1.29 1.07; O -1.72 -0.84 -0.39; C -2.27 -1.24 -1.53; H -3.16 -1.87 -1.36; O -1.85 -0.95 -2.63; H -1.51 0.99 -2.65"}], "lowest_complexes_found": [{"what": "the reactants' complex", "enthalpy_over_the_free_reactants_at_298_K_kJ_mol": {"ωB97M-V": -63.2, "PW6B95-D3(BJ)": -59.3, "PBE0-D3(BJ)": -61.5, "r²SCAN-D4": -64.7, "range": "5.4 kJ/mol, 9% of their mean size", "signs": "agree"}, "entropy_at_298_K_J_mol_K": -170.2, "parting": ["W–Cl 2.27 Å, order 1.08", "H–O 1.00 Å, order 0.89"], "forming": ["W–O 2.40 Å, order 0.24", "H–Cl 4.00 Å, order 0.00"], "charge_on_the_first_reactants_atoms_e": -0.12}]}], "rates": {"°C": [100, 200, 300, 400], "log10_rate_constant_cm3_per_molecule_and_s": {"ωB97M-V": [-18.4, -17.5, -16.9, -16.4], "PW6B95-D3(BJ)": [-19.0, -18.0, -17.3, -16.8], "PBE0-D3(BJ)": [-19.2, -18.1, -17.4, -16.8], "r²SCAN-D4": [-18.5, -17.5, -16.9, -16.4], "CCSD(T)": [-18.4, -17.5, -16.9, -16.4], "range": [0.8, 0.6, 0.5, 0.4]}, "ωB97M-V_log10_chance_per_collision": [-9.0, -8.1, -7.5, -7.1], "ωB97M-V_limited_at_300_°C_by": "a saddle", "ωB97M-V_tunnelling_factor_at_the_highest_saddle": [1.0, 1.0, 1.0, 1.0]}, "doubts": ["Some of these results are doubtful; see the notes after them."], "notes_on_the_results": {"doubts": ["DFT didn't confirm the potential's lowest saddle for a stage of the singlet path, so the one given is from its next, which was up to 39 kJ/mol higher."]}, "run_times": ["search over shapes, conformers and spins, with the learned potential OrbMol-v2, 4 runs (2 to 8 atoms): 10 to 31 s each on 4 vCPUs (AMD EPYC, Intel Xeon).", "ωB97X-D3(BJ) relaxations and vibrations, and single points in four functionals, in PySCF, 2 runs (5 to 8 atoms): 180 to 998 s each on 8 vCPUs (AMD EPYC).", "ωB97X-D3(BJ) relaxations and vibrations, and single points in four functionals, in PySCF, 2 runs (2 to 5 atoms): 8 to 63 s each on 4 vCPUs (AMD EPYC).", "search for a reaction's path, with the learned potential OrbMol-v2, 2 runs (10 atoms): 219 to 292 s each on 16 vCPUs (AMD EPYC, Intel Xeon).", "ωB97X-D3(BJ) saddle search and vibrations, and single points in four functionals, in PySCF (10 atoms): 6,096 s on 8 vCPUs (AMD EPYC).", "ωB97X-D3(BJ) relaxation of a complex, its vibrations, and single points in four functionals, in PySCF (10 atoms): 596 s on 8 vCPUs (AMD EPYC).", "CCSD(T) in a triple-zeta basis, and MP2 in that and a quadruple-zeta one, in PySCF, 2 runs (8 to 10 atoms): 809 to 1,359 s each on 16 vCPUs (AMD EPYC).", "CCSD(T) in a triple-zeta basis, and MP2 in that and a quadruple-zeta one, in PySCF (5 atoms): 248 s on 8 vCPUs (AMD EPYC).", "CCSD(T) in a triple-zeta basis, and MP2 in that and a quadruple-zeta one, in PySCF, 2 runs (2 to 5 atoms): 4 to 26 s each on 4 vCPUs (AMD EPYC)."]}